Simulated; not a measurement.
{"formula": "NaLa(SeO4)2", "space_group": "P-1", "property": "effective masses", "method": {"name": "r²SCAN without spin–orbit coupling or phonons, as the bare bands' conductivity masses, averaged over each edge's carriers at 300 K", "program": "The DFT code and BoltzTraP2 26.3.1", "known_error": "We have no test on bands as narrow as its holes', whose masses depend strongly on the functional, and whose real carriers often hop as small polarons, while in our tests the electrons' masses of 12 semiconductors were 8% off HSE06's."}, "notes": ["A carrier's mass is the harmonic mean over directions.", "The distance to the next band is the least at one k-point, among the states within 0.1 eV of the edge.", "Coordinates of k are in the reciprocal axes of the conventional cell.", "The remaining notes are on the crystal's structure and ground state.", "The gap in r²SCAN is typically 20 to 30% too narrow, by our tests."], "caution": "The crystal's structure or ground state is in some doubt; see the notes after the results.", "structure": {"cell": {"a": 6.675, "b": 7.19, "c": 7.44, "alpha": 81.03, "beta": 82.52, "gamma": 89.58}, "sites": [["Na", "2i", 0.0709, 0.1912, 0.2159], ["La", "2i", 0.3562, 0.6945, 0.3012], ["Se", "2i", 0.1331, 0.3146, 0.7176], ["Se", "2i", 0.4275, 0.7858, 0.7886], ["O", "2i", 0.0042, 0.8536, 0.3362], ["O", "2i", 0.0308, 0.5154, 0.2617], ["O", "2i", 0.2518, 0.2457, 0.8949], ["O", "2i", 0.2735, 0.7977, 0.9777], ["O", "2i", 0.2882, 0.7882, 0.6216], ["O", "2i", 0.3198, 0.3847, 0.5501], ["O", "2i", 0.4093, 0.0373, 0.2576], ["O", "2i", 0.4387, 0.4054, 0.1827]], "relaxed_in": "r²SCAN", "starting_structure": "a guess, made by putting other elements into another crystal's structure, and relaxing or resizing it with learned potentials"}, "values": {"electron_mass_mₑ": 0.65, "electron_masses_by_direction_mₑ": {"at 20° from [110]": 0.59, "at 3° from c": 0.68, "at 12° from [1−10]": 0.69}, "electron_density_of_states_mass_mₑ": 0.63, "effective_density_of_conduction_states_at_300_K_per_cm3": 1.3e+19, "conduction_bottom_at": "Γ", "distance_to_the_next_conduction_band_eV": 0.57, "hole_mass_mₑ": 5.4, "hole_masses_by_direction_mₑ": {"at 19° from [11−1]": 3.2, "at 16° from [011]": 4.8, "at 24° from [1−10]": 23}, "hole_density_of_states_mass_mₑ": 5.9, "effective_density_of_valence_states_at_300_K_per_cm3": 3.6e+20, "valence_top_at": "zone-boundary point k = (0.5, −0.5, 0)", "distance_to_the_next_valence_band_eV": 0.06}, "ground_state": {"method": "r²SCAN", "program": "dft", "energy_above_hull_meV_per_atom": 6, "magnetic_order": "none"}, "notes_on_the_results": {"notes": ["The remaining notes are on the crystal's structure and ground state.", "The crystal lies 6 meV per atom above another structure of this formula, one built by analogy with a form of NaLaS₂O₈, in space group P-1 too but with its atoms arranged differently."]}, "run_times": {"this_property": ["r²SCAN single point with band energies, 5 runs (24 atoms, 36 k-points): from 24 s (bands at 294 k-points) to 53 s (bands at 228 k-points) on 16 vCPUs (Intel Xeon), summing to 2.8 min.", "BoltzTraP2, band interpolation and Boltzmann transport (24 atoms, 7 bands, 567 irreducible k-points): 9 s on 4 vCPUs (AMD EPYC).", "Together these used 45 vCPU-minutes."]}}